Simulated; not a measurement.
{"formula": "GaAl4P5", "space_group": "Imm2", "property": "infrared spectrum", "method": {"name": "r²SCAN, from the harmonic vibrations at Γ and the Born charges", "program": "dft", "known_error": "In our tests of r²SCAN on 200 measured infrared and Raman lines of 41 crystals, half of the frequencies were within 1.6% and nine in ten within 7%, soft ones worst, but no intensity was compared with a measurement."}, "notes": ["By symmetry, the optical modes are 4A2, seen in Raman spectra alone; and 9A1 + 5B1 + 9B2, seen in both Raman and infrared spectra.", "The lines are at their harmonic, transverse frequencies. Stability away from Γ wasn't calculated. Only some are described one by one, mostly the strongest. Intensities are areas, averaged over directions and for a mole of the formula as it's written. A relative one has the largest as 100. Brackets give the direction of the field that is absorbed. Only the main shares of the kinetic energy are given. A line with no motion named may still stretch bonds.", "The remaining notes are on the crystal's structure and ground state.", "The gap in r²SCAN is typically 20 to 30% too narrow, by our tests."], "caution": "Some of these results are doubtful; see the notes after them.", "values": {"infrared_active_lines": 23, "strongest_line_cm-1": 439, "its_intensity_km_per_mol": 1406, "total_intensity_km_per_mol": 4738, "highest_polar_longitudinal_frequency_cm-1": 492, "lines": [{"frequency_cm-1": 98, "symmetry": "B1 (∥ a)", "relative_intensity": 0, "raman_active": true, "kinetic_energy": "Ga 44%, P 36%, Al 20%"}, {"frequency_cm-1": 346, "symmetry": "B1 (∥ a)", "relative_intensity": 11, "raman_active": true, "kinetic_energy": "P 77%, Ga 23%", "motion": "stretches Ga–P"}, {"frequency_cm-1": 413, "symmetry": "A1 (∥ c)", "relative_intensity": 10, "raman_active": true, "kinetic_energy": "P 50%, Al 48%", "motion": "stretches Al–P"}, {"frequency_cm-1": 422, "symmetry": "A1 (∥ c)", "relative_intensity": 8, "raman_active": true, "kinetic_energy": "P 50%, Al 49%", "motion": "stretches Al–P"}, {"frequency_cm-1": 426, "symmetry": "B2 (∥ b)", "relative_intensity": 7, "raman_active": true, "kinetic_energy": "Al 51%, P 49%", "motion": "stretches Al–P"}, {"frequency_cm-1": 436, "symmetry": "A1 (∥ c)", "relative_intensity": 58, "raman_active": true, "kinetic_energy": "Al 54%, P 46%", "motion": "stretches Al–P"}, {"frequency_cm-1": 439, "symmetry": "B1 (∥ a)", "relative_intensity": 100, "raman_active": true, "kinetic_energy": "Al 53%, P 47%", "motion": "stretches Al–P"}, {"frequency_cm-1": 441, "symmetry": "B2 (∥ b)", "relative_intensity": 93, "raman_active": true, "kinetic_energy": "Al 52%, P 48%", "motion": "stretches Al–P"}, {"frequency_cm-1": 451, "symmetry": "A1 (∥ c)", "relative_intensity": 32, "raman_active": true, "kinetic_energy": "Al 52%, P 48%", "motion": "stretches Al–P"}, {"frequency_cm-1": 455, "symmetry": "B2 (∥ b)", "relative_intensity": 0, "raman_active": true, "kinetic_energy": "P 53%, Al 47%", "motion": "stretches Al–P"}], "all_absorbing_lines_cm-1": [98, 138, 140, 153, 170, 196, 226, 232, 313, 336, 342, 346, 354, 397, 413, 420, 422, 426, 436, 439, 441, 451, 455], "their_relative_intensities": [0, 0, 0, 0, 0, 0, 0, 0, 4, 3, 0, 11, 4, 5, 10, 0, 8, 7, 58, 100, 93, 32, 0]}, "structure": {"cell": {"a": 3.872, "b": 19.351, "c": 5.47}, "sites": [["Ga", "2a", 0, 0, 0], ["Al", "4d", 0, 0.1998, 0.0001], ["Al", "4d", 0, 0.4002, 0], ["P", "2b", 0, 0.5, 0.7496], ["P", "4d", 0, 0.0998, 0.7497], ["P", "4d", 0, 0.3, 0.7501]], "relaxed_in": "r²SCAN", "starting_structure": "a guess, made by putting other elements into another crystal's structure, and relaxing or resizing it with learned potentials"}, "ground_state": {"method": "r²SCAN", "program": "dft", "energy_above_hull_meV_per_atom": 2, "magnetic_order": "none"}, "notes_on_the_results": {"notes": ["The second strongest line, at 441 cm⁻¹, is 93% as strong as the strongest, so a small error could make them change places.", "The Born charges, as means over directions and each element's atoms, are 2.20 for Ga, 2.24 for Al and −2.23 for P."]}, "run_times": {"this_property": ["r²SCAN DFPT Γ-point phonons, permittivity and Born charges with their ground state (10 atoms, 80 k-points, 320-point k-mesh for the field's response in a reduced basis): 7.6 min on 16 vCPUs (AMD EPYC)."]}}